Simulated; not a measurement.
{"formula": "Sc2Ir3Ga9", "space_group": "Cmcm", "property": "Bader charges", "method": {"name": "r²SCAN, with Bader's analysis of the density", "program": "our DFT code", "known_error": "In our tests on over 100 crystals, our DFT code's and VASP's mean charges of an element differed by 0.01 e in the median, and by about 0.3 e at most, in perchlorates, where our DFT code's match a calculation with all the electrons."}, "notes": ["Sites are numbered by element in the order of the structure's list, and are given only where an element's atoms differ by 0.05 e or more.", "A Bader charge is not an oxidation state: in a salt it's usually smaller, and in an alloy it also counts how the atoms share the space.", "Our own script averages the atoms' charges, and gives any maximum of the density on a bond between two like atoms of a non-metal or metalloid to those atoms.", "Electrons between the atoms, as in an electride, count as an atom's unless the density has a maximum there.", "The values leave out spin–orbit coupling."], "values": {"mean_charges_e": {"Sc": 1.55, "Ir": -1.55, "Ga": 0.17}, "charges_of_unlike_sites_e": {"Ga1": 0.11, "Ga2": 0.23, "Ga3": 0.12, "Ga4": 0.18}, "mean_basin_volumes_Å3": {"Sc": 11.7, "Ir": 22.4, "Ga": 14.6}}, "structure": {"cell": {"a": 12.836, "b": 7.41, "c": 9.334}, "sites": [["Sc", "8g", 0.1646, 0.1663, 0.25], ["Ir", "4a", 0, 0, 0], ["Ir", "8e", 0.3285, 0, 0], ["Ga", "4c", 0, 0.8735, 0.25], ["Ga", "8f", 0, 0.3306, 0.0738], ["Ga", "8g", 0.1052, 0.5572, 0.25], ["Ga", "16h", 0.1683, 0.1657, 0.5821]], "relaxed_in": "r²SCAN", "starting_structure": "a guess, made by putting other elements into another crystal's structure, and relaxing or resizing it with learned potentials"}, "ground_state": {"method": "r²SCAN", "program": "our DFT code", "energy_above_hull_meV_per_atom": 0, "magnetic_order": "none"}, "run_times": {"this_property": ["Our DFT code, r²SCAN single point with Bader charges (28 atoms, 240 k-points): 36 s on 16 vCPUs (AMD EPYC)."]}}